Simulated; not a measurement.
{"material": "P4/mmm MnAl(001) on I4/mmm Ba₂SnO₄(001)", "family": "metals on semiconductors and insulators", "design": {"substrate": "Ba2SnO4", "film": "MnAl", "fit": 1}, "method": "Our DFT code. r²SCAN+rVV10 with PAW at 480 eV and a dipole correction, on two stoichiometric slabs that meet at one interface, in vacuum. A metal's slab is about 12 Å thick, and another's about 18 to 22 Å, or less in the densest crystals. The learned potential PET-MAD, with D3, thins the strained film, relaxes each slab's far face, and searches the placings of a few stored endings. It moves a magnetic metal, and some other magnets, only as a whole, and those thin as a usual metal does. For up to three pairs of endings, DFT then relaxes up to 6 Å on each side of the interface, with the rest of the film rigid, and the same atoms of each slab alone. The values are those of the pair with the highest work of separation less the cost of its two cuts, which is the potential's less what the bare slabs gain in DFT. Band edges are the unstrained bulk crystals' in HSE06, plus spin–orbit shifts from r²SCAN in VASP where an element is as heavy as Cu (in a magnet, only with Se, Br, Te or I). They are lined up by the atoms' potentials in each slab's middle, and followed to the interface along any field there. Where a metal's carriers enter r²SCAN's own bands, they are read just behind the relaxed atoms. The crystals were relaxed once beforehand in VASP's r²SCAN+rVV10, and PET-MAD ranked their faces.", "check_against_measurements": {"summary": "The barriers were compared with published measurements on 249 pairs, whatever face was measured and with a pair's two barriers related by its measured gap, and were 0.45 eV off for electrons and 0.53 for holes (root mean square), with the largest misses on wide gaps. Their differences between two substrates under one metal beat predicting none, though for electrons only narrowly without the gaps of over 5 eV, but those between two metals on one substrate didn't: they were 0.44 eV off against 0.38, though 70% of those measured at 0.2 eV or more had the right sign. The works were compared with those of 62 pairs, mostly from liquid drops on ceramics or glass and then raised by 28% (the median by which the solid metals' calculated surface energies exceed their liquids' measured surface tensions), and were 0.76 J/m² too high on average, most of all on nitrides, SiC and diamond, and their differences were worse than predicting none (1.04 against 0.54 J/m²). The dipole is unchecked. Where two metals' barriers were calculated to differ by 0.65 eV or more, the measured difference was typically a third of that, so a ranking of metals is the calculation's, and may not hold in real contacts. The 25 electron barriers that were calculated at 0.6 eV or less, with 1.5 eV or more for holes, were 0.5 eV too low on average. About a fifth of the library was added after this comparison: most of its magnets, ordered alloys and semimetals, every crystal of over 24 atoms, and those with Pr, Nd or a noble gas. Eleven electron barriers with those metals, seven of them Cr's, were then 0.77 eV off, or 0.43 without Cr on BN, which was 2.2 eV too low. Three more were stopped unfinished.", "properties": {"electron barrier": {"bar": "missed, with an error in a change of substrate of 0.63 eV, against a bar of 0.40 and 1.31 for predicting no change", "least_change_taken_as_resolved": "0.65 eV"}, "hole barrier": {"bar": "missed, with an error in a change of substrate of 0.80 eV, against a bar of 0.40 and 1.71 for predicting no change", "least_change_taken_as_resolved": "0.8 eV"}}, "failed": {"a barrier's change between two metals on one substrate": "an error of 0.44 eV, against a bar of 0.40 and 0.38 for predicting no change", "work of separation": "an error in a change of 1.04 J/m², against a bar of 0.45 and 0.54 for predicting no change"}}, "known_limit": "Against measurements of liquid metals on crystals with a gap, this method's works of separation did worse than predicting no change. They are those of ideal, clean faces, and can be many times the measured ones, above all on diamond, SiC and nitrides. Our DFT code often warns that a k-mesh, which is shifted off Γ, lacks the crystal's symmetry. For 107 bulk crystals with that warning, the HSE06 gaps were within 0.1 eV of VASP's. Its effect on the slabs is untested.", "no_result": "The electrons did not reach self-consistency.", "run_times": ["structure search with the learned potential PET-MAD and D3 (156 atoms): 281 s on 16 vCPUs (AMD EPYC).", "r²SCAN+rVV10 potentials and edges of a bulk crystal in our DFT code (7 atoms): 5 s on 16 vCPUs (AMD EPYC).", "HSE06 band edges of a bulk crystal in our DFT code (7 atoms): 8 s on 16 vCPUs (Intel Xeon).", "r²SCAN+rVV10 relaxation of a slab in our DFT code, with no result: 9,129 s on 16 vCPUs (Intel Xeon).", "r²SCAN+rVV10 relaxation of a slab in our DFT code, 4 runs (72 to 156 atoms): 32 to 1,722 s each on 16 vCPUs (AMD EPYC, Intel Xeon).", "r²SCAN+rVV10 single point of a slab in our DFT code, 3 runs (72 to 84 atoms): 26 to 163 s each on 16 vCPUs (AMD EPYC, Intel Xeon).", "r²SCAN+rVV10 single point of a slab in our DFT code (156 atoms): 838 s on 60 vCPUs (Intel Xeon)."]}